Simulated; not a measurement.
{"material": "Pna2₁ MgGeN₂(010) on P2₁/c Mg₃P₂O₈(011)", "family": "junctions of semiconductors and insulators", "design": {"substrate": "Mg3P2O8", "film": "MgGeN2", "fit": 1}, "method": "One abrupt interface between two stoichiometric slabs in vacuum, at 0 K, with the film strained to the substrate. Indices are on the axes of each space group's standard setting. Each crystal was relaxed beforehand in r²SCAN+rVV10 in VASP. The learned potential PET-MAD ranked its faces and endings, and with D3 chose the arrangement, and but for magnetic metals and some other magnets set the film's thinning and inner displacements and each slab's far face, which DFT holds as they are. r²SCAN+rVV10 in our DFT code (PAW, 480 eV, dipole correction) relaxed up to 6 Å on each side of the interface, and the same atoms of each slab alone, for up to three pairs of endings. The values are those of the pair with the highest work of separation less the cost of its two cuts, which is the potential's less what the bare slabs gain in DFT. Band edges are those of the unstrained bulk crystals in HSE06, plus any spin–orbit shift from r²SCAN in VASP, lined up by the atoms' potentials in each slab's middle, and followed to the interface along any field there.", "check_against_measurements": {"summary": "The valence offsets were compared with published measurements on 103 pairs, whatever face was measured, and the conduction offsets on 40, many of them derived from measured gaps. They were 0.91 and 0.93 eV off (root mean square). Half of the valence offsets were within 0.38 eV, but 19 missed by over 1 eV, and the worst by 3.9 eV. Sorted afterwards, those with a face that is said to be made neutral by a partly filled plane, or with a warning of a field, did no better than predicting no change, and those with a gap of over 6 eV were about 1.2 eV off. The work and the dipole are unchecked. About a fifth of the library was added after this comparison: most of its magnets, ordered alloys and semimetals, every crystal of over 24 atoms, and those with Pr, Nd or a noble gas.", "properties": {"valence offset": {"bar": "missed, with a mean error in a change of 0.92 eV, against a bar of 0.35 and 1.76 for predicting no change", "least_change_taken_as_resolved": "0.95 eV"}, "conduction offset": {"bar": "missed, with a mean error in a change of 0.70 eV, against a bar of 0.35 and 1.42 for predicting no change", "least_change_taken_as_resolved": "0.95 eV"}}}, "warnings": ["Only those faces of Mg₃P₂O₈ that have small cells were tried, so it may have one of lower energy.", "Nothing tests how far the two crystals would react in time, or whether this interface could be grown. Other faces, endings or oxygen contents can give very different values."], "substrate": {"formula": "Mg3P2O8", "space_group": "P2_1/c", "lattice_lengths_A": [5.07, 8.137, 8.786], "face": "(011)", "cells_in_the_ending": 1, "outer_planes_before_relaxing": "O, MgO at 1.0 Å, P at 1.3 Å, O₂ at 1.8 Å", "on_the_relaxed_bare_face": "each element's outermost atom lies at a depth of 0.0 Å for O, 0.9 Å for Mg and 1.2 Å for P", "hse06_gap_eV": 7.24, "r2scan_rvv10_gap_without_spin_orbit_coupling_eV": 5.93, "spin_orbit_coupling_included": false, "bare_ionisation_energy_eV": 9.14, "bare_electron_affinity_eV": 1.9}, "film": {"formula": "MgGeN2", "space_group": "Pna2_1", "lattice_lengths_A": [5.491, 6.593, 5.162], "face": "(010)", "cells_in_the_ending": 1, "outer_planes_before_relaxing": "MgGeN₂, MgGeN₂ at 1.8 Å", "on_the_relaxed_bare_face": "each element's outermost atom lies at a depth of 0.0 Å for N, 0.1 Å for Mg and 0.4 Å for Ge", "note": "The lattice lengths are the unstrained crystal's, and the bare levels the strained film's.", "hse06_gap_eV": 4.17, "r2scan_rvv10_gap_without_spin_orbit_coupling_eV": 3.33, "spin_orbit_coupling_included": true, "bare_ionisation_energy_eV": 6.51, "bare_electron_affinity_eV": 2.35}, "fit": "2 cells of MgGeN₂(010) on 1 of Mg₃P₂O₈(011), with [001] along [100], in 56.2 Å² and 200 atoms; the film is strained by +2.3% and −3.1% in the plane and +0.3% along its normal", "values": {"valence_offset_eV": 2.0, "conduction_offset_eV": -1.08, "work_of_separation_J_per_m2": 0.84, "shortest_distance_across_A": 1.94, "interface_dipole_eV": -0.63, "alignment": "straddling (type I), with the lower conduction edge in MgGeN₂ and the higher valence edge in MgGeN₂"}, "standard_errors": {}, "definitions": {"valence_offset_eV": "The film's valence edge less the substrate's.", "conduction_offset_eV": "The film's conduction edge less the substrate's.", "work_of_separation_J_per_m2": "The energy to part the interface into two relaxed slabs, with the film still strained.", "shortest_distance_across_A": "The shortest distance between an atom of the substrate and one of the film.", "interface_dipole_eV": "How far joining raises the film's levels against the substrate's, from where a common vacuum level puts them."}, "search": ["the learned potential PET-MAD, with D3's dispersion, relaxed 32 placings of 2 pairs of endings, and has a work of separation of 0.86 J/m² for this one", "Mg₃P₂O₈ ends, before relaxing and in one cell of its face, in O, MgO at 1.0 Å, P at 1.3 Å, O₂ at 1.8 Å", "MgGeN₂ ends, before relaxing and in one cell of its face, in MgGeN₂, MgGeN₂ at 1.8 Å"], "other_endings": ["in the same DFT with MgGeN₂ ending in another arrangement of the same planes, which ranks 0.13 J/m² behind: valence offset +2.76 eV, conduction offset −0.32 eV, dipole +0.11 eV and work of separation 0.84 J/m², with a bare ionisation energy of 6.49 eV for MgGeN₂ and Ge–O nearest across (its joined cell's furthest atom, of Ge, moved 0.38 Å)"], "bonding": "shortest distance across 1.94 Å (Mg–O, the film's atom first); contacts within 1.17 times their covalent radii and 0.7 Å of both atoms' shortest: Mg–O 1.8 per nm² at 1.94 Å, N–Mg 1.8 per nm² at 2.09 Å", "structure": {"cell_A": [[5.07, 0.0, 0.0], [-0.521, 11.078, 0.0], [0.0, 0.0, 57.6]], "symbols": "O Mg O P O O Mg O O O O P Mg Mg P O O O O Mg O O O P O Mg Mg O P O O O Mg O O O O P Mg Mg P O O O O Mg O O O P O Mg Mg O P O O O Mg O O O O P Mg Mg P O O O O Mg O O O P O Mg Mg O P O O O Mg O O O O P Mg Mg P O O O O Mg O O P O Mg O N Ge Mg N N Mg Ge N N Ge Mg N N Mg Ge N N Ge Mg N N Mg Ge N N Ge Mg N N Mg Ge N N Ge Mg N N Mg Ge N N Ge Mg N N Mg Ge N N Ge Mg N N Mg Ge N N Ge Mg N N Mg Ge N N Ge Mg N N Mg Ge N N Ge Mg N N Mg Ge N N Ge Mg N N Mg Ge N N Ge Mg N N Mg Ge N", "substrate_atoms": 104, "positions_from_the_learned_potential_A": [[1.07, 3.24, 7.21], [4.54, 2.6, 8.14], [1.57, 5.57, 8.17], [1.59, 4.06, 8.4], [3.04, 3.65, 8.79], [4.35, 0.88, 8.95], [0.91, 6.88, 9.32], [0.62, 3.67, 9.56], [4.2, 6.22, 10.01], [-0.21, 8.54, 10.01], [2.36, 8.02, 10.04], [4.37, 0.79, 10.46], [4.02, 4.17, 10.57], [1.25, 9.69, 10.73], [3.75, 7.59, 10.53], [0.72, 0.41, 10.95], [2.83, 10.84, 11.01], [3.89, 2.12, 11.14], [2.43, 4.83, 11.69], [2.19, 1.36, 11.9], [3.72, 7.57, 12.07], [-0.02, 4.79, 12.37], [1.09, 9.29, 12.68], [1.41, 4.38, 12.75], [1.44, 2.86, 12.94], [3.58, 5.83, 13.12], [4.47, 8.62, 13.54], [2.08, 0.48, 13.74], [1.58, 10.04, 13.94], [1.91, 5.09, 14.04], [2.99, 9.63, 14.34], [4.35, 6.91, 14.57], [1.31, 1.98, 14.73], [0.55, 9.62, 15.0], [4.71, 1.15, 15.52], [0.16, 3.51, 15.61], [2.79, 2.85, 15.68], [4.37, 6.84, 16.1], [4.03, 10.2, 16.11], [1.75, 4.66, 16.11], [4.2, 2.49, 16.12], [0.72, 6.47, 16.54], [3.35, 5.81, 16.6], [3.87, 8.17, 16.7], [2.43, 10.78, 17.21], [2.19, 7.34, 17.48], [4.23, 2.41, 17.65], [-0.01, 10.77, 17.88], [1.6, 4.23, 18.17], [1.41, 10.36, 18.28], [1.43, 8.84, 18.48], [4.11, 0.71, 18.67], [-0.08, 3.51, 19.06], [2.08, 6.46, 19.26], [2.1, 4.94, 19.46], [1.91, 11.07, 19.56], [3.51, 4.53, 19.86], [4.87, 1.81, 20.09], [1.31, 7.96, 20.25], [1.07, 4.52, 20.52], [4.71, 7.13, 21.04], [0.16, 9.49, 21.14], [2.79, 8.83, 21.2], [4.9, 1.74, 21.62], [4.55, 5.1, 21.63], [1.75, 10.64, 21.63], [4.2, 8.46, 21.64], [1.24, 1.37, 22.06], [3.87, 0.71, 22.12], [4.39, 3.07, 22.22], [2.95, 5.68, 22.74], [2.72, 2.24, 23.01], [4.23, 8.39, 23.17], [0.51, 5.67, 23.4], [1.6, 10.21, 23.7], [1.93, 5.26, 23.8], [1.95, 3.74, 24.0], [4.11, 6.69, 24.19], [-0.06, 9.48, 24.6], [2.58, 1.36, 24.8], [2.11, 10.92, 24.98], [2.42, 6.0, 25.07], [3.53, 10.51, 25.36], [-0.18, 7.73, 25.64], [1.85, 2.87, 25.84], [1.09, 10.47, 26.05], [0.15, 2.1, 26.59], [0.69, 4.44, 26.77], [3.32, 3.81, 26.81], [-0.22, 7.71, 27.18], [-0.0, 0.09, 27.15], [2.27, 5.59, 27.01], [4.73, 3.4, 27.3], [1.16, 7.27, 27.69], [3.72, 6.78, 27.68], [4.41, 9.09, 27.69], [3.4, 0.57, 28.13], [2.6, 8.47, 28.27], [4.75, 3.3, 28.81], [0.97, 0.56, 28.91], [2.42, 0.15, 29.23], [1.95, 9.73, 29.48], [4.71, 1.67, 29.87], [2.9, 0.97, 30.47], [0.09, 4.86, 50.39], [4.52, 6.41, 49.94], [2.1, 4.83, 50.23], [2.77, 6.75, 50.1], [0.47, 1.93, 48.69], [4.77, 3.82, 48.65], [2.32, 1.98, 48.59], [2.69, 3.8, 48.49], [2.58, 6.56, 47.06], [2.15, 4.74, 46.96], [4.67, 6.62, 46.89], [0.31, 4.67, 46.84], [2.87, 4.02, 45.41], [2.33, 2.03, 45.31], [4.72, 3.94, 45.29], [0.24, 2.16, 45.17], [0.11, 4.92, 43.76], [4.59, 6.7, 43.65], [2.2, 4.8, 43.63], [2.74, 6.78, 43.52], [0.44, 1.91, 42.1], [4.78, 3.86, 42.0], [2.29, 1.97, 41.97], [2.71, 3.79, 41.86], [2.58, 6.56, 40.46], [2.16, 4.74, 40.34], [4.66, 6.63, 40.31], [0.31, 4.68, 40.22], [2.87, 4.02, 38.8], [2.33, 2.03, 38.69], [4.72, 3.94, 38.67], [0.24, 2.16, 38.55], [0.11, 4.92, 37.15], [4.59, 6.7, 37.03], [2.2, 4.8, 37.01], [2.74, 6.78, 36.9], [0.44, 1.89, 35.47], [4.79, 3.84, 35.44], [2.29, 1.97, 35.35], [2.71, 3.79, 35.26], [2.55, 6.55, 33.84], [2.18, 4.73, 33.73], [4.63, 6.57, 33.67], [0.33, 4.67, 33.63], [2.88, 3.97, 32.21], [2.25, 1.99, 31.99], [4.63, 3.67, 32.36], [0.22, 2.13, 31.84], [-0.17, 10.39, 50.39], [4.78, 0.87, 49.94], [1.84, 10.37, 50.23], [3.03, 1.21, 50.1], [0.21, 7.47, 48.69], [4.51, 9.36, 48.65], [2.06, 7.52, 48.59], [2.43, 9.34, 48.49], [2.84, 1.02, 47.06], [1.89, 10.28, 46.96], [4.93, 1.08, 46.89], [0.05, 10.21, 46.84], [2.61, 9.56, 45.41], [2.07, 7.57, 45.31], [4.46, 9.47, 45.29], [-0.02, 7.7, 45.17], [-0.15, 10.46, 43.76], [4.85, 1.17, 43.65], [1.94, 10.34, 43.63], [3.0, 1.25, 43.52], [0.18, 7.45, 42.1], [4.52, 9.4, 42.0], [2.03, 7.51, 41.97], [2.45, 9.33, 41.86], [2.84, 1.02, 40.46], [1.9, 10.28, 40.34], [4.92, 1.09, 40.31], [0.05, 10.22, 40.22], [2.61, 9.56, 38.8], [2.07, 7.57, 38.69], [4.46, 9.47, 38.67], [-0.02, 7.7, 38.55], [-0.15, 10.46, 37.15], [4.85, 1.17, 37.03], [1.94, 10.34, 37.01], [3.0, 1.25, 36.9], [0.18, 7.44, 35.48], [4.54, 9.4, 35.43], [2.02, 7.51, 35.36], [2.45, 9.33, 35.28], [2.84, 1.04, 33.82], [1.95, 10.29, 33.75], [4.91, 1.06, 33.63], [0.1, 10.24, 33.62], [2.67, 9.46, 32.3], [1.96, 7.59, 32.1], [4.41, 9.15, 32.4], [-0.05, 7.59, 31.93]], "relaxed_positions_A": [[1.07, 3.24, 7.21], [4.54, 2.6, 8.14], [1.57, 5.57, 8.17], [1.59, 4.06, 8.4], [3.04, 3.65, 8.79], [4.35, 0.88, 8.95], [0.91, 6.88, 9.32], [0.62, 3.67, 9.56], [4.2, 6.22, 10.01], [-0.21, 8.54, 10.01], [2.36, 8.02, 10.04], [4.37, 0.79, 10.46], [4.02, 4.17, 10.57], [1.25, 9.69, 10.73], [3.75, 7.59, 10.53], [0.72, 0.41, 10.95], [2.83, 10.84, 11.01], [3.89, 2.12, 11.14], [2.43, 4.83, 11.69], [2.19, 1.36, 11.9], [3.72, 7.57, 12.07], [-0.02, 4.79, 12.37], [1.09, 9.29, 12.68], [1.41, 4.38, 12.75], [1.44, 2.86, 12.94], [3.58, 5.83, 13.12], [4.47, 8.62, 13.54], [2.08, 0.48, 13.74], [1.58, 10.04, 13.94], [1.91, 5.09, 14.04], [2.99, 9.63, 14.34], [4.35, 6.91, 14.57], [1.31, 1.98, 14.73], [0.55, 9.62, 15.0], [4.71, 1.15, 15.52], [0.16, 3.51, 15.61], [2.79, 2.85, 15.68], [4.37, 6.84, 16.1], [4.03, 10.2, 16.11], [1.75, 4.66, 16.11], [4.2, 2.49, 16.12], [0.72, 6.47, 16.54], [3.35, 5.81, 16.6], [3.87, 8.17, 16.7], [2.43, 10.78, 17.21], [2.19, 7.34, 17.48], [4.23, 2.41, 17.65], [-0.01, 10.77, 17.88], [1.6, 4.23, 18.17], [1.41, 10.36, 18.28], [1.43, 8.84, 18.48], [4.11, 0.71, 18.67], [-0.08, 3.51, 19.06], [2.08, 6.46, 19.26], [2.1, 4.94, 19.46], [1.91, 11.07, 19.56], [3.51, 4.53, 19.86], [4.87, 1.81, 20.09], [1.31, 7.96, 20.25], [1.07, 4.52, 20.52], [4.71, 7.13, 21.04], [0.16, 9.49, 21.14], [2.79, 8.83, 21.2], [4.9, 1.74, 21.62], [4.55, 5.1, 21.63], [1.75, 10.64, 21.63], [4.2, 8.46, 21.64], [1.24, 1.37, 22.06], [3.87, 0.71, 22.12], [4.39, 3.07, 22.22], [2.95, 5.68, 22.74], [2.72, 2.24, 23.01], [4.23, 8.39, 23.17], [0.51, 5.67, 23.4], [1.6, 10.21, 23.7], [1.93, 5.26, 23.8], [1.95, 3.74, 24.0], [4.11, 6.69, 24.19], [-0.07, 9.47, 24.61], [2.58, 1.36, 24.8], [2.1, 10.92, 24.99], [2.42, 6.0, 25.07], [3.53, 10.51, 25.36], [-0.19, 7.73, 25.65], [1.85, 2.87, 25.85], [1.09, 10.46, 26.05], [0.15, 2.1, 26.59], [0.69, 4.44, 26.76], [3.32, 3.81, 26.8], [-0.24, 7.7, 27.19], [-0.01, 0.09, 27.16], [2.26, 5.59, 27.02], [4.73, 3.4, 27.3], [1.15, 7.27, 27.69], [3.72, 6.77, 27.7], [4.4, 9.09, 27.7], [3.38, 0.59, 28.12], [2.59, 8.46, 28.29], [4.75, 3.3, 28.81], [0.96, 0.57, 28.92], [2.42, 0.17, 29.23], [1.95, 9.75, 29.48], [4.72, 1.69, 29.89], [2.9, 0.98, 30.46], [0.09, 4.86, 50.4], [4.53, 6.41, 49.95], [2.1, 4.83, 50.24], [2.78, 6.76, 50.12], [0.48, 1.93, 48.7], [4.78, 3.82, 48.66], [2.32, 1.98, 48.6], [2.7, 3.8, 48.5], [2.59, 6.56, 47.07], [2.16, 4.74, 46.97], [4.67, 6.63, 46.9], [0.31, 4.67, 46.85], [2.87, 4.02, 45.42], [2.33, 2.04, 45.32], [4.72, 3.94, 45.3], [0.25, 2.16, 45.18], [0.12, 4.93, 43.77], [4.6, 6.71, 43.66], [2.2, 4.81, 43.64], [2.74, 6.79, 43.53], [0.45, 1.91, 42.11], [4.79, 3.86, 42.02], [2.3, 1.97, 41.99], [2.72, 3.79, 41.87], [2.59, 6.56, 40.47], [2.17, 4.74, 40.36], [4.66, 6.63, 40.32], [0.32, 4.68, 40.23], [2.87, 4.02, 38.81], [2.33, 2.04, 38.7], [4.72, 3.94, 38.68], [0.25, 2.16, 38.57], [0.12, 4.93, 37.16], [4.6, 6.71, 37.04], [2.2, 4.81, 37.02], [2.74, 6.78, 36.91], [0.44, 1.89, 35.47], [4.79, 3.84, 35.44], [2.29, 1.97, 35.35], [2.72, 3.79, 35.27], [2.57, 6.55, 33.85], [2.19, 4.74, 33.74], [4.64, 6.58, 33.67], [0.34, 4.67, 33.64], [2.89, 3.97, 32.22], [2.26, 2.0, 31.99], [4.63, 3.69, 32.35], [0.22, 2.13, 31.84], [-0.17, 10.4, 50.4], [4.79, 0.87, 49.95], [1.84, 10.37, 50.24], [3.04, 1.22, 50.12], [0.22, 7.47, 48.7], [4.51, 9.36, 48.66], [2.06, 7.52, 48.6], [2.44, 9.34, 48.5], [2.85, 1.02, 47.07], [1.9, 10.28, 46.97], [4.93, 1.09, 46.9], [0.05, 10.21, 46.85], [2.61, 9.56, 45.42], [2.07, 7.58, 45.32], [4.46, 9.48, 45.3], [-0.01, 7.7, 45.18], [-0.14, 10.47, 43.77], [4.86, 1.17, 43.66], [1.94, 10.34, 43.64], [3.0, 1.25, 43.53], [0.19, 7.45, 42.11], [4.53, 9.4, 42.02], [2.04, 7.51, 41.99], [2.46, 9.33, 41.87], [2.85, 1.02, 40.47], [1.91, 10.28, 40.36], [4.92, 1.09, 40.32], [0.06, 10.22, 40.23], [2.61, 9.56, 38.81], [2.07, 7.58, 38.7], [4.46, 9.48, 38.68], [-0.01, 7.7, 38.57], [-0.14, 10.47, 37.16], [4.86, 1.17, 37.04], [1.94, 10.34, 37.02], [3.0, 1.25, 36.91], [0.18, 7.44, 35.49], [4.54, 9.4, 35.43], [2.03, 7.52, 35.37], [2.46, 9.34, 35.29], [2.84, 1.04, 33.82], [1.95, 10.29, 33.75], [4.92, 1.06, 33.63], [0.11, 10.25, 33.62], [2.68, 9.45, 32.31], [1.98, 7.57, 32.1], [4.43, 9.15, 32.38], [-0.03, 7.58, 31.92]], "largest_force_eV_per_A": 0.035}, "run_times": ["structure search with the learned potential PET-MAD and D3 (200 atoms): 395 s on 16 vCPUs (AMD EPYC).", "r²SCAN+rVV10 potentials and edges of a bulk crystal in our DFT code, 2 runs (16 to 26 atoms): 7 to 9 s each on 16 vCPUs (AMD EPYC).", "HSE06 band edges of a bulk crystal in our DFT code, 2 runs (16 to 26 atoms): 14 to 28 s each on 16 vCPUs (AMD EPYC, Intel Xeon).", "r²SCAN+rVV10 relaxation of a slab in our DFT code, 5 runs (96 to 200 atoms): 69 to 407 s each on 16 vCPUs (AMD EPYC, Intel Xeon).", "r²SCAN+rVV10 single point of a slab in our DFT code, 5 runs (96 to 200 atoms): 34 to 196 s each on 16 vCPUs (AMD EPYC, Intel Xeon)."]}